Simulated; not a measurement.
{"property": "nucleation of a metal on a surface: a small cluster, flat against heaped", "metal": "Ni", "atoms": 6, "substrate": "bare rutile TiO₂(110)", "series": ["Ni clusters on bare rutile TiO₂(110), by the number of atoms", "Clusters of 6 atoms on bare rutile TiO₂(110), by the metal", "Clusters of 6 Ni atoms, by the substrate"], "slab": "The slab was cut from the bulk crystal, with 3 trilayers, of which the lowest is held. Its back has split water, which stands in for the crystal below. Its cell has 126 atoms. Binding on this face swings with the number of layers. The slab's highest filled level lies in its lower half, about 0.3 eV inside the upper half's gap.", "method": "Plane-wave PAW DFT, with a dipole correction, a 2×2 k-mesh and 0.03 eV of Gaussian smearing, from which the energies are extrapolated to none. r²SCAN+rVV10 (cutoff 570 eV) chose the structures. PBEsol (510 eV) and rev-vdW-DF2 (510 eV) relaxed those again wherever they give a value, with no wider search. All are on r²SCAN+rVV10's lattice. HSE06+D3(BJ) (510 eV) gives single points on r²SCAN+rVV10's structures. In the DFT code each final energy had a search for lower electronic states with collinear spins, which doesn't try every magnetic order. There is no spin–orbit, zero-point or thermal term, and no vibrations were calculated. The free atom is in each method's lowest state, which needn't be the real atom's.", "search": "The learned potentials PET-MAD-S v1.6.0 and PET-OMat-S v1.0.0 (with D3) and a third one relaxed 490 random, grown and altered starts, and any that split or came within 4.3 Å of its periodic image was dropped. r²SCAN+rVV10 at 450 eV on a 1×1 k-mesh shifted off Γ began to relax 26 of their low structures, and went on with 7, of which 4 had the full settings. A potential also chose some of the relaxations' steps, but every structure here ends on DFT's own forces (at most 0.06 eV/Å, or 0.08 in the other relaxed methods).", "definitions": "A cluster is heaped if an atom sits on top of others, or stands over 1.2 Å above one and clearly further from the slab, so an upright one counts. Any other is called flat, and can be tilted, puckered or even three-dimensional. Either may be a saddle. One under which a bond of the slab has parted counts apart, as reacted. Reactions, alloying and defects weren't searched for. But for their difference, the energies are of the lower of flat and heaped, and a positive binding is a gain.", "known_errors": "This method missed our own marks against measurements. In r²SCAN+rVV10, dimers' binding on metals had a median error of 47% (0.09 eV; always guessing the measured median gives 34%), too strong in 6 of 14, with the right sign in 10 of 11 changes over 0.1 eV. Lone atoms' binding, nearly all on metals, had a median error of 26% (0.53 eV; always guessing the measured median gives 15%), too strong in 21 of 26, with the right sign in 48 of 62 changes over 0.1 eV. Whether the flat cluster of six is the lower gave the observed wetting in 50 of 59 pairs, and wrongly said 'wets' in 9 and 'does not wet' in 0, while guessing that metals alone are wetted gets 50. No nitride, silica or passivated face was among these. A search of twice the effort from another seed, on 25 random pairs of this sort, ended over 0.1 eV lower for 8 of 129 structures and as much higher for 1 (by at most 1.2 eV, or 11% of that one's binding against free atoms). It found 6 forms that the first hadn't, and missed 3. With a denser mesh (and a metal one layer thicker) or a wider sheet, the binding per atom of 12 clusters of four against free atoms moved by at most 0.09 eV (2%). Heaped less flat moved by at most 0.11 eV (10% of its mean size), but for one case whose new search missed the lowest heap, by 2.0 eV.", "doubts": ["Some of these results are doubtful; see the notes after them."], "energies_eV": {"heaped less flat, for the whole cluster (positive if flat is lower)": {"r²SCAN+rVV10": -0.46, "PBEsol": -0.26, "rev-vdW-DF2": -0.37, "HSE06+D3(BJ)": -0.56}, "binding per atom, against lone adatoms": {"r²SCAN+rVV10": 0.76, "rev-vdW-DF2": 0.71, "HSE06+D3(BJ)": 0.62}, "binding of the last atom, against a lone adatom": {"r²SCAN+rVV10": 1.03, "rev-vdW-DF2": 0.98}, "energy per atom over the bulk metal": {"r²SCAN+rVV10": 1.45, "PBEsol": 1.53, "rev-vdW-DF2": 1.42}, "binding per atom, against free atoms": {"r²SCAN+rVV10": 3.4, "PBEsol": 3.93, "rev-vdW-DF2": 3.46, "HSE06+D3(BJ)": 2.69}, "binding against two clusters, of 4 and 2 atoms": {"r²SCAN+rVV10": 1.64, "PBEsol": 2.12, "rev-vdW-DF2": 1.95, "HSE06+D3(BJ)": 1.24}, "binding against two clusters, of 3 and 3 atoms": {"r²SCAN+rVV10": 1.67, "PBEsol": 2.49, "rev-vdW-DF2": 2.07}}, "agreement_on_the_sign": {"heaped less flat, for the whole cluster (positive if flat is lower)": "all 4 methods agree", "binding per atom, against lone adatoms": "all 3 methods agree"}, "structures_in_r²SCAN+rVV10": {"surface_cell_ang": [[10.97, 0.0], [3.31, 10.46]], "flat": {"shape": "planar", "raised_atoms": 0, "distances_between_neighbours_ang": [2.24, 2.36, 2.36, 2.37, 2.37, 2.38, 2.38, 2.42, 2.42], "each_atom's_nearest_in_the_slab_ang": ["O 2.74, Ti 2.76, Ti 2.76, O 2.89", "O 2.02, O 2.03", "O 2.02, O 2.03", "O 2.01, O 2.11", "O 2.01, O 2.11", "O 1.98, O 1.98"], "heights_over_the_clean_slab's_highest_atom_but_H_ang": [1.02, 0.68, 0.68, 0.63, 0.63, 1.06], "largest_move_of_a_slab_atom_but_H_ang": 0.41, "bader_charge_e": 1.71, "atoms'_Hirshfeld_moments_muB": [0.9, 1.0, 1.0, 0.6, 0.6, 1.1], "moment_of_the_cell_muB": 4.9, "work_function_eV": 4.45, "binding_within_the_cluster_lifted_off_and_frozen_eV": 12.47, "binding_of_that_frozen_cluster_to_the_slab_eV": 7.47, "distance_to_its_periodic_image_ang": 6.3, "atoms_from_its_middle_ang": ["Ni -0.22 0.30 0.24", "Ni 0.73 2.46 -0.11", "Ni -2.56 0.05 -0.11", "Ni 2.15 0.57 -0.15", "Ni -1.19 -1.87 -0.15", "Ni 1.10 -1.51 0.28"], "nearest_slab_atoms_ang": ["O 0.45 -3.08 -0.73", "O 2.80 -1.35 -0.73", "O -1.92 -2.57 -1.89", "O 3.03 1.06 -1.89", "O -3.35 -0.50 -1.88", "O 1.49 3.05 -1.88", "O -0.81 3.61 -0.76", "O -3.19 1.86 -0.76", "Ti 0.98 1.08 -2.12", "Ti -1.32 -0.61 -2.13", "Ti 1.75 -2.38 -2.20", "O 0.58 -0.79 -2.31", "O -0.94 1.28 -2.22", "Ti -0.66 -4.16 -1.84", "Ti 4.17 -0.63 -1.85", "Ti -4.54 1.17 -1.93", "Ti 0.26 4.69 -1.93", "O -5.66 0.26 -0.76", "O 1.47 5.47 -0.76", "Ti -3.79 -2.34 -2.24", "Ti 3.38 2.91 -2.24", "Ti -2.09 2.86 -1.91"]}, "heaped": {"shape": "three-dimensional", "raised_atoms": 2, "distances_between_neighbours_ang": [2.27, 2.27, 2.28, 2.28, 2.32, 2.32, 2.37, 2.54, 2.56, 2.61, 2.61], "each_atom's_nearest_in_the_slab_ang": ["O 1.98, O 2.03", "O 1.98, O 2.04", "O 1.98, O 2.01", "O 1.98, O 2.01", "Ti 3.38", "Ti 3.55"], "heights_over_the_clean_slab's_highest_atom_but_H_ang": [0.65, 0.64, 0.6, 0.59, 2.02, 2.14], "largest_move_of_a_slab_atom_but_H_ang": 0.22, "bader_charge_e": 1.47, "atoms'_Hirshfeld_moments_muB": [0.8, 0.8, 0.8, 0.8, 0.9, 1.1], "moment_of_the_cell_muB": 5.0, "work_function_eV": 4.1, "binding_within_the_cluster_lifted_off_and_frozen_eV": 13.21, "binding_of_that_frozen_cluster_to_the_slab_eV": 7.19, "distance_to_its_periodic_image_ang": 7.4, "atoms_from_its_middle_ang": ["Ni -2.12 0.02 -0.46", "Ni -0.62 -2.03 -0.46", "Ni -0.02 1.57 -0.51", "Ni 1.49 -0.49 -0.52", "Ni -0.32 -0.24 0.92", "Ni 1.59 1.17 1.03"], "nearest_slab_atoms_ang": ["O -0.46 1.24 -2.41", "O 1.04 -0.81 -2.42", "O 0.83 -3.20 -1.12", "O -2.80 1.76 -1.11", "O 3.17 -1.44 -1.09", "O -0.42 3.45 -1.09", "O -2.97 -0.63 -2.19", "O -1.50 -2.65 -2.19", "Ti -0.90 -0.66 -2.38", "Ti 1.53 1.12 -2.52", "Ti 2.12 -2.54 -2.33", "Ti -1.79 2.79 -2.34", "Ti -0.30 -4.28 -2.25", "Ti -4.17 1.00 -2.24", "O 3.42 0.97 -2.32", "O 1.96 2.97 -2.31", "O -1.44 -5.10 -1.10", "O -5.30 0.17 -1.10"]}}, "states_in_HSE06+D3(BJ)": {"flat": {"moment_of_the_cell_muB": 2.5, "work_function_eV": 4.16}, "heaped": {"moment_of_the_cell_muB": 4.5, "work_function_eV": 3.85}, "clean slab": {"band_edges_from_the_vacuum_on_a_2x2_mesh_through_Gamma_eV": [-8.27, -4.88]}, "D3's_part_of_heaped_less_flat_which_can_jump_with_coordination_eV": 0.17}, "lone_adatom": {"binding_against_the_free_atom_eV": {"r²SCAN+rVV10": 2.65, "rev-vdW-DF2": 2.75, "HSE06+D3(BJ)": 2.06}, "in_r²SCAN+rVV10": {"each_atom's_nearest_in_the_slab_ang": ["O 1.81, O 1.81"], "heights_over_the_clean_slab's_highest_atom_but_H_ang": [1.09], "largest_move_of_a_slab_atom_but_H_ang": 0.3, "bader_charge_e": 0.79, "atoms'_Hirshfeld_moments_muB": [0.9], "moment_of_the_cell_muB": 1.0, "work_function_eV": 4.28}}, "free_atom's_unpaired_electrons": {"r²SCAN+rVV10": 2.0, "PBEsol": 2.0, "rev-vdW-DF2": 2.0, "HSE06+D3(BJ)": 2.0}, "bulk_metal_cohesive_energy_eV": {"r²SCAN+rVV10": 4.85, "PBEsol": 5.46, "rev-vdW-DF2": 4.88}, "clean_slab_in_r²SCAN+rVV10": {"band_edges_from_the_vacuum_on_a_2x2_mesh_through_Gamma_eV": [-7.53, -5.3]}, "other_runs": "Those of the lone adatom, the clean slab and the other references are in this pair's record of two atoms, and each smaller cluster's in its own.", "notes_on_the_results": {"doubts": ["The program questioned the state or energy of the lone adatom in HSE06+D3(BJ) (changed_filling, excitonic_instability), the heaped cluster of 5 in PBEsol (unconfirmed_state), the heaped cluster of 5 in rev-vdW-DF2 (unconfirmed_state), the flat cluster in HSE06+D3(BJ) (excitonic_instability, lost_charge_order), the heaped cluster in HSE06+D3(BJ) (excitonic_instability) and the free atom in rev-vdW-DF2 (unconfirmed_state)."]}, "run_times": ["relaxations with a learned potential, and not DFT, 5 runs (132 atoms): 3 to 32 s each on one shared H100.", "search for a cluster's structures on the learned potential PET-MAD-S v1.6.0 (132 atoms): 1,684 s on 8 vCPUs (AMD EPYC).", "search for a cluster's structures on the learned potential PET-OMat-S v1.0.0 (132 atoms): 622 s on 8 vCPUs (AMD EPYC).", "r²SCAN+rVV10 points of a first look at a cluster, in the DFT code, 10 runs (132 atoms): 157 to 676 s each on 8 vCPUs (AMD EPYC, Intel Xeon).", "r²SCAN+rVV10 points of a first look at a cluster (first steps chosen on PET-MAD-S v1.6.0, corrected to them), in the DFT code, 7 runs (132 atoms): 246 to 631 s each on 8 vCPUs (AMD EPYC, AMD EPYC 9755).", "r²SCAN+rVV10 points of a first look at a cluster (first steps chosen on PET-OMat-S v1.0.0, corrected to them), in the DFT code, 9 runs (132 atoms): 233 to 1,035 s each on 8 vCPUs (AMD EPYC, Intel Xeon).", "r²SCAN+rVV10 points that relax a cluster (first steps chosen on PET-MAD-S v1.6.0, corrected to them), in the DFT code, 3 runs (132 atoms): 403 to 816 s each on 8 vCPUs (AMD EPYC, Intel Xeon).", "r²SCAN+rVV10 points that relax a cluster, in the DFT code, 3 runs (132 atoms): 713 to 1,190 s each on 8 vCPUs (Intel Xeon).", "r²SCAN+rVV10 points that relax a cluster (first steps chosen on PET-OMat-S v1.0.0, corrected to them), in the DFT code (132 atoms): 2,310 s on 8 vCPUs (Intel Xeon).", "r²SCAN+rVV10 points that relax a cluster, with the search for lower states (first steps chosen on PET-MAD-S v1.6.0, corrected to them), in the DFT code, 2 runs (132 atoms): 2,019 to 5,005 s each on 16 vCPUs (AMD EPYC, Intel Xeon).", "r²SCAN+rVV10 points that relax a cluster, with the search for lower states, in the DFT code, 2 runs (132 atoms): 2,274 to 6,535 s each on 16 vCPUs (AMD EPYC, Intel Xeon).", "PBEsol points that relax a cluster, with the search for lower states (first steps chosen on PET-MAD-S v1.6.0, corrected to them), in the DFT code, 2 runs (132 atoms): 883 to 4,024 s each on 16 vCPUs (AMD EPYC, Intel Xeon).", "rev-vdW-DF2 points that relax a cluster, with the search for lower states (first steps chosen on PET-MAD-S v1.6.0, corrected to them), in the DFT code, 2 runs (132 atoms): 1,227 to 5,174 s each on 16 vCPUs (Intel Xeon).", "HSE06+D3(BJ) single point of a cluster on its slab, with the search for lower states, in the DFT code, 2 runs (132 atoms): 329 to 414 s each on one H100.", "r²SCAN+rVV10 single points of a cluster lifted off its slab, with the search for lower states, in the DFT code, 2 runs (6 atoms): 472 to 810 s each on 8 vCPUs (AMD EPYC, AMD EPYC 9755)."]}